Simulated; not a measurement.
{"formula": "Cu8SnS8", "space_group": "P-4m2", "property": "orbital make-up of the electronic states", "method": {"name": "r²SCAN, with Löwdin's projections of the states", "program": "our DFT code", "known_error": "In our tests on 61 crystals, our DFT code and VASP agreed within 0.05 eV on a centre and 1 point on a share nine times in ten, but another choice of orbitals often changes a share by 10 to 60% of itself, and typically moves a centre by 0.1 eV, or by 0.3 for an early metal's d and 0.7 for a metal's p."}, "notes": ["Our DFT code projects the states on free atoms' orbitals, made orthogonal by Löwdin's method, and our own script averages over energy, so counts and shares are approximate.", "A shell's centre is the mean energy of the middle 80% of its filled states, over all its element's atoms, and its marks are the means around their 10% and 90% points. Its count includes its share of the bonds, so a formally empty shell has one too.", "Energies are from the Fermi level, and states are counted down to −12 eV, or −17 for Sn 5s, Sn 5p and S 3p. A shell may have gaps between its marks, so its centre is a mean and needn't be a level. Weight in a distant band can pull a mark far out, and the centre too.", "Densities of states are of both spins, and are converged to about 5%, except beside narrow peaks and in dips. Those at the Fermi level are averaged over about 0.1 eV, so beside a steep edge they take in its tail.", "The rest of the states lies in shells that aren't named, such as most elements' outer s, or in no orbital, as between the atoms. Most metals' empty p shells aren't projected on, so their neighbours' counts and shares take in part of that weight.", "These states are calculated without spin–orbit coupling, which would split Sn 5p."], "values": {"filled_shells": {"Cu 3d": {"electrons_per_atom": 9.6, "centre_eV": -2.45, "lower_mark_eV": -4.4, "upper_mark_eV": -1.0}, "Sn 5s": {"electrons_per_atom": 1.2, "centre_eV": -8.8, "lower_mark_eV": -14.5, "upper_mark_eV": -4.1}, "Sn 5p": {"electrons_per_atom": 2.0, "centre_eV": null, "lower_mark_eV": null, "upper_mark_eV": -1.7}, "S 3p": {"electrons_per_atom": 4.8, "centre_eV": -3.94, "lower_mark_eV": -6.0, "upper_mark_eV": -0.7}}, "states_at_the_fermi_level_per_eV_per_atom": 0.66, "mean_states_per_eV_per_atom_in_ranges_from_the_fermi_level": {"−1.5 to 0 eV": 0.91, "−0.3 to 0 eV": 0.75, "0 to 0.3 eV": 0.47, "0 to 1.5 eV": 0.16}, "shares_at_the_fermi_level_percent": {"S 3p": 50, "Cu 3d": 45, "Sn 5p": 1, "the rest": 4}, "states_at_the_fermi_level_per_eV_per_atom_of_its_element": {"Cu 3d": 0.63, "Sn 5s": 0.019, "Sn 5p": 0.057, "S 3p": 0.7}}, "structure": {"cell": {"a": 7.514, "c": 5.329}, "sites": [["Cu", "1a", 0, 0, 0], ["Cu", "1d", 0, 0, 0.5], ["Cu", "2g", 0, 0.5, 0.4959], ["Cu", "4h", 0.2476, 0.2476, 0], ["Sn", "1c", 0.5, 0.5, 0.5], ["S", "4j", 0.2524, 0, 0.7463], ["S", "4k", 0.2355, 0.5, 0.7638]], "relaxed_in": "r²SCAN", "starting_structure": "a guess, made by putting other elements into another crystal's structure, and relaxing or resizing it with learned potentials"}, "ground_state": {"method": "r²SCAN", "program": "our DFT code", "energy_above_hull_meV_per_atom": 4, "magnetic_order": "none"}, "notes_on_the_results": {"notes": ["Part of Sn 5p lies far down, among the s bands, which pull its lower mark down to −13.8 eV, and can pull its centre too, which comes out at −6.39 eV, so neither is given as a value.", "Within 1.5 eV of the Fermi level the density of states, per eV and atom and averaged over about 0.1 eV, is highest (1.32) at the lower end of that range. Unaveraged, it is under 0.002, as in a gap or a very light band, from about +0.78 to +1.38 eV."]}, "run_times": {"this_property": ["Our DFT code, r²SCAN single point with density of states (17 atoms, 175 k-points, 1,053-point k-mesh for the density of states): 47 s on 16 vCPUs (AMD EPYC)."]}}